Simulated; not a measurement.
{"series": "Competing phases: perovskite ATiO₃ with 3 Nd for A and 3 Al for Ti in 8 formula units, with its cations in a quasi-random order, stress-free", "what_changes": "A", "about": "These values are gathered from the members' own records, and the series may have further members that aren't given here. A pair of members is compared in the methods that have both. The methods disagree on it if two put it in opposite orders, each by more than any stated margin, and it's otherwise too close to tell if one is within that margin. Signs are counted likewise. A percentage is null where the mean size is within the margin. Agreement between methods doesn't show that they're right.", "quantities": [{"quantity": "its energy over the compounds into which it could split, in meV per formula unit", "methods_and_checks": ["DFT in VASP at 0 K, in small ordered cells, from structures that the learned potential PET-MAD proposed. Each functional has its own relaxations, but for HSE06, which is on the r²SCAN+rVV10 structures. For such cells it has no check against measurements. A doped cell is one arrangement in one shape of cell, either of which can decide the sign of a change."], "members": [{"member": "Ba", "note": "As the cell repeats, its added Nd and Al atoms form endless sheets of sites under 4 Å apart. ", "r²SCAN+rVV10": 231.9, "PBEsol": 206.4, "LDA": 201.1, "HSE06": 246.0}, {"member": "Ca", "note": "As the cell repeats, its added Nd and Al atoms form endless sheets of sites under 4 Å apart. ", "r²SCAN+rVV10": 55.5, "PBEsol": 42.5, "LDA": 51.4}, {"member": "Sr", "note": "As the cell repeats, its added Nd and Al atoms form endless sheets of sites under 4 Å apart. ", "r²SCAN+rVV10": 79.8, "PBEsol": 65.2, "LDA": 58.7, "HSE06": 87.7}], "agreement": {"margin": 1.5, "all methods": {"on_each_member's_sign": {"agree": 3, "disagree": 0}, "on_each_pair's_order": {"agree": 3, "disagree": 0}}, "PBEsol against r²SCAN+rVV10": {"on_each_member's_sign": {"agree": 3, "disagree": 0}, "on_each_pair's_order": {"agree": 3, "disagree": 0}, "mean_difference": -17.7, "mean_absolute_difference_as_percent_of_the_mean_size": 14.5, "mean_absolute_difference_in_changes_between_members_as_percent_of_their_mean_size": 7.1}, "LDA against r²SCAN+rVV10": {"on_each_member's_sign": {"agree": 3, "disagree": 0}, "on_each_pair's_order": {"agree": 3, "disagree": 0}, "mean_difference": -18.7, "mean_absolute_difference_as_percent_of_the_mean_size": 15.3, "mean_absolute_difference_in_changes_between_members_as_percent_of_their_mean_size": 15.1}, "HSE06 against r²SCAN+rVV10": {"on_each_member's_sign": {"agree": 2, "disagree": 0}, "on_each_pair's_order": {"agree": 1, "disagree": 0}, "mean_difference": 11.0, "mean_absolute_difference_as_percent_of_the_mean_size": 7.1, "mean_absolute_difference_in_changes_between_members_as_percent_of_their_mean_size": 4.1}}}]}